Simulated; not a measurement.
{"reaction": "Ru(CH2CHCH2)2(cod) + OH → Ru(cyclo[CH2CH2CHCHCH2CHCHCH])(CH2CHCH2)2 + H2O", "what": "Abstraction in the gas: OH takes H from C.", "abbreviations": {"cod": "1,5-cyclooctadiene, C8H12", "CH2CHCH2": "allyl"}, "about": "One reaction of two uncharged molecules in the gas. The first is a precursor for atomic layer or chemical vapour deposition, a fragment of one or the product of its earlier exchanges, and the other a co-reactant, etchant, by-product or radical that it may meet. Such reactions run where doses overlap, and are only analogues of those on a surface. The reaction was listed by rule, so the same pair may react faster in another way, and its molecules may never have been made. Each is taken as a monomer, though some, such as BH3 and many of Al's, dimerise. Formulas show which atoms are joined, and no multiple bonds.", "method": {"program": "PySCF 2.15.1, in Gaussian basis sets with density fitting. Elements beyond Kr have scalar-relativistic core potentials, and lighter ones no relativity.", "search": "The learned potential OrbMol-v2 searched each molecule's shapes, conformers and spins. It sought the path from random guesses with the bonds half made, and by drawing the free molecules together, and followed each saddle down on both sides. Isomers of one complex are taken to interconvert freely.", "structures": "The lowest few forms of each molecule and the lowest path's saddles were relaxed in ωB97X-D3(BJ), in def2-TZVP with def2-SVP on C and H. So were that path's intermediates, and the reactants' complex and the deepest one where the potential binds them by over 34 kJ/mol, in one whole spin. That functional also gave the harmonic vibrations (by finite differences), the dipoles, the Mayer bond orders and the Hirshfeld charges, whose free atoms are spherical, spin-restricted Hartree–Fock ones.", "energies": "Single points on those structures in def2-TZVPD, with no counterpoise correction. ωB97M-V is the main method, and each molecule has the spin that is lowest in it. Open shells are unrestricted, and so is a singlet saddle, pair's complex or molecule with a partly filled d shell, where ωB97X-D3(BJ) finds that lower. Those states were tested for stability only in that functional, from which the others start. The d⁰ molecules of Cr, Ru and Os were tested too, unless a doubt says otherwise, but are taken as open shells only where all four functionals prefer that by 8 kJ/mol or more, since exact exchange favours it. Other singlet molecules are restricted and untested. r²SCAN has no exact exchange, and usually puts barriers too low. Spin–orbit coupling is left out, but for the levels of free O, OH and halogen atoms, which are from separate first-order PBE0 runs in our DFT code.", "thermal_terms": "Ideal gases at 1 bar, of rigid rotors with unscaled harmonic vibrations, each in one conformer. The entropy of modes under about 100 cm⁻¹ is damped by Grimme's formula. All the methods share these terms.", "rates": "Transition-state theory from the free reactants over each saddle, with Eckart's tunnelling. That is in series with their meeting, as hard spheres 5 Å across, and with the products' parting, by detailed balance with such a meeting (or for a single product, with its falling apart at kT/h). They're forward rates, in the limit of high pressure, with any complex in a steady state. An error of 10 kJ/mol changes one eightfold at 300 °C. The shared entropies' error can be tenfold too, and isn't in the spread."}, "known_errors": ["Against measurements on small molecules, ωB97M-V missed three of our five marks. Its reaction enthalpies are off by 7 kJ/mol on average (8%) in 27 cases with no transition metal, which passed, and by 20 (24%) in 14 with one, which missed. Its 16 rates of abstraction are off threefold on average, which passed. Its 12 other rates are off twentyfold, and their changes between like cases by 106%, which missed. The worst are its only two of transition metals: Ti(NMe2)4 with NH3 is ten million times too slow, for no known reason, and Fe(CO)4 with H2, which changes spin, 20,000 times too fast. Its 20 activation energies are off by 7 kJ/mol (42%), which missed. In that order CCSD(T), which lacks that Ti case, is off by 6%, 16%, elevenfold, eightfold and 21%. Four more cases have no calculated rate. Nearly all the rates are of silanes and germanes, and none is of Mo, W, Ru, Rh or Ir, nor of an exchange between centres, a silylation, an addition to an oxo or a transfer of O.", "In 47 random cases with a rate, most of them small, a separate search from other random starts gave one over ten times higher in 1 (2%), by 300,000 times, and over ten times lower in 2.", "DFT refines only the potential's lowest saddle for a stage, unless that fails. "], "molecules": {"Ru(CH2CHCH2)2(cod)": {"spin": "singlet", "reacting_bonds": ["C–H 1.11 Å, order 0.94"], "charges_e": ["Ru +0.40", "C -0.08"], "dipole_D": 0.11, "symmetry_number": 2}, "OH": {"spin": "doublet", "dipole_D": 1.75, "symmetry_number": 1}, "Ru(cyclo[CH2CH2CHCHCH2CHCHCH])(CH2CHCH2)2": {"search": "This form is from a further search, which started from a like molecule's form. It's 1 kJ/mol under the first search's in ωB97M-V, from which the path was sought.", "spin": "doublet", "charges_e": ["Ru +0.39"], "dipole_D": 0.33, "symmetry_number": 1}, "H2O": {"spin": "singlet", "reacting_bonds": ["O–H 0.96 Å, order 1.00"], "dipole_D": 2.05, "symmetry_number": 2}}, "reaction_enthalpy_at_298_K_kJ_mol": {"ωB97M-V": -82.2, "PW6B95-D3(BJ)": -93.4, "PBE0-D3(BJ)": -90.8, "r²SCAN-D4": -98.0, "range": "15.8 kJ/mol, 17% of their mean size", "signs": "agree"}, "of_which_zero_point_kJ_mol": -5.7, "reaction_entropy_at_298_K_J_mol_K": 30.0, "ωB97M-V_reaction_free_energy_at_1_bar_kJ_mol": {"100 °C": -93.3, "200 °C": -96.3, "300 °C": -99.4, "400 °C": -102.5}, "paths": [{"whole_spin": "doublet", "tries": 224, "path": "The lowest found. A lower one may exist.", "stages": [{"saddle_between": "the reactants' complex and the products' complex, by descents in DFT", "imaginary_mode_cm-1": "136i", "enthalpy_over_the_free_reactants_at_298_K_kJ_mol": {"ωB97M-V": -6.1, "PW6B95-D3(BJ)": -17.9, "PBE0-D3(BJ)": -19.5, "r²SCAN-D4": -33.5, "range": "27.4 kJ/mol, 142% of their mean size", "signs": "agree"}, "of_which_zero_point_kJ_mol": 0.5, "entropy_at_298_K_J_mol_K": -122.5, "parting": ["C–H 1.14 Å, order 0.83"], "forming": ["O–H 1.63 Å, order 0.17"], "charge_on_the_first_reactants_atoms_e": 0.05, "spin_on_them": 0.19, "structure_Å": "Ru 0.00 0.00 0.00; C -1.12 -1.87 0.49; H -0.52 -2.71 0.16; H -1.55 -1.97 1.49; C -1.83 -1.08 -0.44; H -2.72 -0.54 -0.09; C -1.25 -0.68 -1.67; H -1.79 0.06 -2.27; H -0.66 -1.39 -2.26; C 0.01 2.14 -0.66; H -0.01 2.35 -1.74; H 0.79 2.65 -0.10; C -1.22 1.80 -0.05; H -2.10 1.68 -0.69; C -1.26 1.27 1.26; H -0.64 1.69 2.05; H -2.22 0.89 1.62; C 1.61 0.71 1.30; H 1.28 1.62 1.79; C 1.11 -0.50 1.82; H 0.43 -0.43 2.67; C 1.83 -1.82 1.70; H 2.68 -1.85 2.42; H 1.14 -2.62 2.01; C 2.33 -2.09 0.27; H 3.37 -1.76 0.13; H 2.35 -3.18 0.09; C 1.44 -1.44 -0.79; H 0.91 -2.15 -1.43; C 1.70 -0.18 -1.36; H 1.36 -0.01 -2.38; C 2.84 0.70 -0.92; H 3.80 0.26 -1.35; H 2.75 1.69 -1.40; C 2.96 0.84 0.60; H 3.67 0.10 1.00; H 3.39 1.82 0.84; O 5.31 -0.36 -1.43; H 5.71 0.39 -0.95"}], "lowest_complexes_found": [{"what": "the products' complex", "enthalpy_over_the_free_reactants_at_298_K_kJ_mol": {"ωB97M-V": -120.1, "PW6B95-D3(BJ)": -127.2, "PBE0-D3(BJ)": -126.5, "r²SCAN-D4": -134.7, "range": "14.6 kJ/mol, 11% of their mean size", "signs": "agree"}, "entropy_at_298_K_J_mol_K": -97.8, "parting": ["C–H 2.20 Å, order 0.07"], "forming": ["O–H 0.97 Å, order 0.98"], "charge_on_the_first_reactants_atoms_e": 0.18, "spin_on_them": 0.98}, {"what": "the reactants' complex", "enthalpy_over_the_free_reactants_at_298_K_kJ_mol": {"ωB97M-V": -3.0, "PW6B95-D3(BJ)": -4.0, "PBE0-D3(BJ)": -3.6, "r²SCAN-D4": -6.5, "range": "3.5 kJ/mol, of values near zero", "signs": "agree"}, "entropy_at_298_K_J_mol_K": -99.1, "parting": ["C–H 1.10 Å, order 0.93"], "forming": ["O–H 2.32 Å, order 0.02"], "charge_on_the_first_reactants_atoms_e": -0.02, "spin_on_them": 0.03}]}], "rates": {"°C": [100, 200, 300, 400], "log10_rate_constant_cm3_per_molecule_and_s": {"ωB97M-V": [-12.1, -12.2, -12.2, -12.2], "PW6B95-D3(BJ)": [-10.4, -10.9, -11.1, -11.3], "PBE0-D3(BJ)": [-10.2, -10.7, -11.0, -11.2], "r²SCAN-D4": [-9.3, -9.5, -9.8, -10.1], "range": [2.8, 2.7, 2.4, 2.1]}, "ωB97M-V_log10_chance_per_collision": [-2.8, -2.9, -3.0, -3.1], "ωB97M-V_limited_at_300_°C_by": "a saddle", "ωB97M-V_tunnelling_factor_at_the_highest_saddle": [1.0, 1.0, 1.0, 1.0]}, "doubts": ["Some of these results are doubtful; see the notes after them."], "notes_on_the_results": {"doubts": ["Its highest saddle lies below the free reactants in electronic energy, where transition-state theory overstates the rate. No barrier was sought on the way into the complex before it."]}, "run_times": ["search over shapes, conformers and spins, with the learned potential OrbMol-v2, 2 runs (36 to 37 atoms): 225 to 252 s each on 16 vCPUs (AMD EPYC).", "ωB97X-D3(BJ) relaxations and vibrations, and single points in four functionals, in PySCF, 3 runs (36 to 37 atoms): 7,292 to 9,869 s each on 16 vCPUs (AMD EPYC, Intel Xeon).", "search over shapes, conformers and spins, with the learned potential OrbMol-v2, 2 runs (2 to 3 atoms): 9 to 13 s each on 4 vCPUs (Intel Xeon).", "ωB97X-D3(BJ) relaxations and vibrations, and single points in four functionals, in PySCF, 2 runs (2 to 3 atoms): 7 to 18 s each on 4 vCPUs (AMD EPYC).", "search for a reaction's path, with the learned potential OrbMol-v2, 2 runs (39 atoms): 3,164 to 3,868 s each on 16 vCPUs (AMD EPYC).", "ωB97X-D3(BJ) saddle search and vibrations, and single points in four functionals, in PySCF (39 atoms): 25,258 s on 16 vCPUs (AMD EPYC).", "ωB97X-D3(BJ) relaxation of a complex, its vibrations, and single points in four functionals, in PySCF, 2 runs (39 atoms): 19,055 to 29,679 s each on 16 vCPUs (AMD EPYC)."]}